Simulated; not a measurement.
{"property": "nucleation of a metal on a surface: a small cluster, flat against heaped", "metal": "Re", "atoms": 2, "substrate": "monolayer MoTe₂", "series": ["Re clusters on monolayer MoTe₂, by the number of atoms", "Clusters of 2 atoms on monolayer MoTe₂, by the metal", "Clusters of 2 Re atoms, by the substrate"], "slab": "It's one free-standing layer. Its cell has 48 atoms.", "method": "Plane-wave PAW DFT, with a dipole correction, a 2×2 k-mesh and 0.03 eV of Gaussian smearing, from which the energies are extrapolated to none. r²SCAN+rVV10 (cutoff 450 eV) chose the structures. PBEsol (420 eV) and rev-vdW-DF2 (420 eV) relaxed those again wherever they give a value, with no wider search. Each of these has its own lattice constant. HSE06+D3(BJ) (420 eV) gives single points on r²SCAN+rVV10's structures. In the DFT code each final energy had a search for lower electronic states with collinear spins, which doesn't try every magnetic order. There is no spin–orbit, zero-point or thermal term, and no vibrations were calculated. The free atom is in each method's lowest state, which needn't be the real atom's.", "search": "The learned potentials PET-MAD-S v1.6.0 and PET-OMat-S v1.0.0 (with D3) and a third one relaxed 406 random, grown and altered starts, some of them as deep as the lone adatom, and any that split or came within 4.3 Å of its periodic image was dropped. r²SCAN+rVV10 at 450 eV on a 1×1 k-mesh shifted off Γ began to relax 15 of their low structures, and went on with 7, of which 4 had the full settings. A potential also chose some of the relaxations' steps, but every structure here ends on DFT's own forces (at most 0.06 eV/Å, or 0.08 in the other relaxed methods).", "definitions": "A cluster is heaped if an atom sits on top of others, or stands over 1.2 Å above one and clearly further from the slab, so an upright one counts. Any other is called flat, and can be tilted, puckered or even three-dimensional. Either may be a saddle. One under which a bond of the slab has parted counts apart, as reacted. Reactions, alloying and defects weren't searched for. But for their difference, the energies are of the lower of flat and heaped, and a positive binding is a gain.", "known_errors": "This method missed our own marks against measurements. In r²SCAN+rVV10, dimers' binding on metals had a median error of 47% (0.09 eV; always guessing the measured median gives 34%), too strong in 6 of 14, with the right sign in 10 of 11 changes over 0.1 eV. Lone atoms' binding, nearly all on metals, had a median error of 26% (0.53 eV; always guessing the measured median gives 15%), too strong in 21 of 26, with the right sign in 48 of 62 changes over 0.1 eV. Whether the flat cluster of six is the lower gave the observed wetting in 50 of 59 pairs, and wrongly said 'wets' in 9 and 'does not wet' in 0, while guessing that metals alone are wetted gets 50. No nitride, silica or passivated face was among these. A search of twice the effort from another seed, on 25 random pairs of this sort, ended over 0.1 eV lower for 8 of 129 structures and as much higher for 1 (by at most 1.2 eV, or 11% of that one's binding against free atoms). It found 6 forms that the first hadn't, and missed 3. With a denser mesh (and a metal one layer thicker) or a wider sheet, the binding per atom of 12 clusters of four against free atoms moved by at most 0.09 eV (2%). Heaped less flat moved by at most 0.11 eV (10% of its mean size), but for one case whose new search missed the lowest heap, by 2.0 eV.", "doubts": ["Some of these results are doubtful; see the notes after them."], "energies_eV": {"heaped less flat, for the whole cluster (positive if flat is lower)": {"r²SCAN+rVV10": -0.62, "PBEsol": -0.58, "rev-vdW-DF2": -0.5, "HSE06+D3(BJ)": -0.64}, "binding per atom, against lone adatoms": {"r²SCAN+rVV10": -1.94, "PBEsol": -1.65, "rev-vdW-DF2": -1.59, "HSE06+D3(BJ)": -2.3}, "binding of the last atom, against a lone adatom": {"r²SCAN+rVV10": -3.88, "PBEsol": -3.3, "rev-vdW-DF2": -3.17, "HSE06+D3(BJ)": -4.61}, "energy per atom over the bulk metal": {"r²SCAN+rVV10": 5.11, "PBEsol": 5.16, "rev-vdW-DF2": 4.91}, "binding per atom, against free atoms": {"r²SCAN+rVV10": 2.85, "PBEsol": 3.63, "rev-vdW-DF2": 3.17, "HSE06+D3(BJ)": 2.68}}, "agreement_on_the_sign": {"heaped less flat, for the whole cluster (positive if flat is lower)": "all 4 methods agree", "binding per atom, against lone adatoms": "all 4 methods agree"}, "reacted_over_the_lowest_intact_in_r²SCAN+rVV10_eV": -5.95, "structures_in_r²SCAN+rVV10": {"surface_cell_ang": [[14.16, 0.0], [7.08, 12.26]], "flat": {"shape": "a line", "raised_atoms": 0, "distances_between_neighbours_ang": [2.12], "each_atom's_nearest_in_the_slab_ang": ["Te 2.65, Te 2.65", "Te 2.65"], "heights_over_the_clean_slab's_highest_atom_but_H_ang": [1.81, 2.48], "largest_move_of_a_slab_atom_but_H_ang": 0.19, "bader_charge_e": 0.18, "atoms'_Hirshfeld_moments_muB": [1.4, -1.5], "moment_of_the_cell_muB": 0.0, "highest_filled_and_lowest_empty_level_on_the_mesh_from_the_vacuum_eV": [-4.36, -3.97], "binding_within_the_cluster_lifted_off_and_frozen_eV": 3.1, "binding_of_that_frozen_cluster_to_the_slab_eV": 1.97, "distance_to_its_periodic_image_ang": 12.5, "atoms_from_its_middle_ang": ["Re 0.00 1.00 -0.34", "Re 0.00 -1.00 0.34"], "nearest_slab_atoms_ang": ["Te 0.00 -1.73 -2.21", "Te -1.93 1.48 -2.08", "Te 1.94 1.48 -2.08"]}, "heaped": {"shape": "a line", "raised_atoms": 1, "distances_between_neighbours_ang": [2.16], "each_atom's_nearest_in_the_slab_ang": ["Te 4.22", "Te 2.60, Te 2.60, Te 2.60"], "heights_over_the_clean_slab's_highest_atom_but_H_ang": [3.7, 1.54], "largest_move_of_a_slab_atom_but_H_ang": 0.11, "bader_charge_e": 0.11, "atoms'_Hirshfeld_moments_muB": [2.6, -0.5], "moment_of_the_cell_muB": 2.0, "highest_filled_and_lowest_empty_level_on_the_mesh_from_the_vacuum_eV": [-4.21, -3.81], "binding_within_the_cluster_lifted_off_and_frozen_eV": 2.99, "binding_of_that_frozen_cluster_to_the_slab_eV": 2.71, "distance_to_its_periodic_image_ang": 14.2, "atoms_from_its_middle_ang": ["Re 0.00 0.00 1.08", "Re 0.00 0.00 -1.08"], "nearest_slab_atoms_ang": ["Te 1.85 1.07 -2.56", "Te 0.00 -2.14 -2.56", "Te -1.86 1.07 -2.56", "Mo 0.00 0.00 -4.34"]}, "reacted": {"shape": "a line", "distances_between_neighbours_ang": [2.81], "each_atom's_nearest_in_the_slab_ang": ["Mo 2.63, Mo 2.64, Te 2.70, Te 2.70, Te 2.74, Te 2.74", "Mo 2.63, Mo 2.64, Te 2.70, Te 2.70, Te 2.74, Te 2.74"], "heights_over_the_clean_slab's_highest_atom_but_H_ang": [-1.79, -1.79], "slab_bonds_parted": {"Mo–Te": 2}, "largest_move_of_a_slab_atom_but_H_ang": 1.54, "bader_charge_e": 0.15, "atoms'_Hirshfeld_moments_muB": [0.6, 0.6], "moment_of_the_cell_muB": 2.0, "highest_filled_and_lowest_empty_level_on_the_mesh_from_the_vacuum_eV": [-4.31, -4.2], "distance_to_its_periodic_image_ang": 11.3, "atoms_from_its_middle_ang": ["Re -0.70 1.22 0.00", "Re 0.70 -1.22 0.00"], "nearest_slab_atoms_ang": ["Mo 1.41 2.79 0.00", "Mo 3.12 -0.18 0.00", "Mo -2.81 2.81 0.00", "Mo 1.03 -3.84 0.00", "Te 1.20 0.69 -1.85", "Te 1.20 0.69 1.85", "Te -0.68 -2.65 -1.88", "Te -2.63 0.74 -1.88", "Te -0.68 -2.65 1.88", "Te -2.63 0.74 1.88", "Mo -2.06 -1.19 0.00", "Te 2.76 -2.41 -1.68", "Te 2.76 -2.41 1.68", "Te -0.71 3.59 -1.68", "Te -0.71 3.60 1.68"]}}, "states_in_HSE06+D3(BJ)": {"flat": {"moment_of_the_cell_muB": 0.0, "highest_filled_and_lowest_empty_level_on_the_mesh_from_the_vacuum_eV": [-4.41, -3.79]}, "heaped": {"moment_of_the_cell_muB": 2.0, "highest_filled_and_lowest_empty_level_on_the_mesh_from_the_vacuum_eV": [-4.41, -3.63]}, "clean slab": {"band_edges_from_the_vacuum_on_a_3x3_mesh_through_Gamma_eV": [-5.21, -3.7]}, "D3's_part_of_heaped_less_flat_which_can_jump_with_coordination_eV": 0.19}, "lone_adatom": {"binding_against_the_free_atom_eV": {"r²SCAN+rVV10": 4.79, "PBEsol": 5.28, "rev-vdW-DF2": 4.76, "HSE06+D3(BJ)": 4.98}, "in_r²SCAN+rVV10": {"each_atom's_nearest_in_the_slab_ang": ["Mo 2.53, Mo 2.53, Mo 2.53, Te 2.70, Te 2.70, Te 2.70"], "heights_over_the_clean_slab's_highest_atom_but_H_ang": [-1.79], "largest_move_of_a_slab_atom_but_H_ang": 0.49, "bader_charge_e": -0.01, "atoms'_Hirshfeld_moments_muB": [0.5], "moment_of_the_cell_muB": 3.0, "highest_filled_and_lowest_empty_level_on_the_mesh_from_the_vacuum_eV": [-4.28, -4.06]}}, "free_atom's_unpaired_electrons": {"r²SCAN+rVV10": 5.0, "PBEsol": 5.0, "rev-vdW-DF2": 5.0, "HSE06+D3(BJ)": 5.0}, "bulk_metal_cohesive_energy_eV": {"r²SCAN+rVV10": 7.96, "PBEsol": 8.79, "rev-vdW-DF2": 8.08}, "clean_slab_in_r²SCAN+rVV10": {"band_edges_from_the_vacuum_on_a_3x3_mesh_through_Gamma_eV": [-5.07, -3.9]}, "notes_on_the_results": {"doubts": ["The lone adatom lies 1.8 Å below the slab's highest atom but H, and so in the surface or a hollow of it.", "In r²SCAN+rVV10 the lone adatom has sunk into the surface, while 2 of the 2 atoms of the cluster that the energies use lie over 1.5 Å higher. So its bindings against lone adatoms include the cost of bringing those up, and don't say how atoms bind when they meet on top of the surface.", "With 2 Re a reacted structure lies lower in r²SCAN+rVV10, so the intact ones that the energies use are only metastable."]}, "run_times": ["relaxations with a learned potential, and not DFT, 6 runs (49 to 50 atoms): 1 to 6 s each on one shared H100.", "search for a cluster's structures on the learned potential PET-MAD-S v1.6.0, 2 runs (49 to 50 atoms): 80 to 175 s each on 8 vCPUs (AMD EPYC).", "search for a cluster's structures on the learned potential PET-OMat-S v1.0.0, 2 runs (49 to 50 atoms): 62 to 145 s each on 8 vCPUs (Intel Xeon).", "r²SCAN+rVV10 points of a first look at a cluster, in the DFT code, 7 runs (49 to 50 atoms): 15 to 30 s each on one H100.", "r²SCAN+rVV10 points of a first look at a cluster (first steps chosen on PET-MAD-S v1.6.0, corrected to them), in the DFT code, 8 runs (49 to 50 atoms): 22 to 37 s each on one H100.", "r²SCAN+rVV10 points of a first look at a cluster (first steps chosen on PET-OMat-S v1.0.0, corrected to them), in the DFT code, 6 runs (49 to 50 atoms): 18 to 26 s each on one H100.", "r²SCAN+rVV10 points that relax a cluster (first steps chosen on PET-MAD-S v1.6.0, corrected to them), in the DFT code, 7 runs (49 to 50 atoms): 16 to 87 s each on one H100.", "r²SCAN+rVV10 points that relax a cluster, in the DFT code (50 atoms): 14 s on one H100.", "r²SCAN+rVV10 points that relax a cluster, with the search for lower states (first steps chosen on PET-MAD-S v1.6.0, corrected to them), in the DFT code, 4 runs (49 to 50 atoms): 38 to 70 s each on one H100.", "r²SCAN+rVV10 points that relax a cluster, with the search for lower states, in the DFT code (50 atoms): 32 s on one H100.", "search for a cluster's structures at the lone adatom's depth, on the learned potential PET-MAD-S v1.6.0, 2 runs (50 atoms): 42 to 48 s each on 16 vCPUs (AMD EPYC).", "search for a cluster's structures at the lone adatom's depth, on the learned potential PET-OMat-S v1.0.0, 2 runs (50 atoms): 41 to 54 s each on 16 vCPUs (AMD EPYC).", "PBEsol points that relax a cluster, with the search for lower states (first steps chosen on PET-MAD-S v1.6.0, corrected to them), in the DFT code, 2 runs (49 to 50 atoms): 28 to 36 s each on one H100.", "rev-vdW-DF2 points that relax a cluster, with the search for lower states (first steps chosen on PET-MAD-S v1.6.0, corrected to them), in the DFT code, 2 runs (49 to 50 atoms): 28 to 42 s each on one H100.", "HSE06+D3(BJ) single point of a cluster on its slab, with the search for lower states, in the DFT code, 3 runs (49 to 50 atoms): 77 to 148 s each on one H100.", "r²SCAN+rVV10 single points of a cluster lifted off its slab, with the search for lower states, in the DFT code, 2 runs (2 atoms): 16 to 17 s each on one H100.", "PBEsol points that relax a cluster, with the search for lower states, in the DFT code (50 atoms): 21 s on one H100.", "rev-vdW-DF2 points that relax a cluster, with the search for lower states, in the DFT code (50 atoms): 23 s on one H100.", "r²SCAN+rVV10 scan of a sheet's lattice constant in the DFT code (3 atoms): 17 s on 8 vCPUs (AMD EPYC).", "r²SCAN+rVV10 relaxation of a clean slab (48 atoms): 267 s on 16 vCPUs (AMD EPYC).", "test of whether clusters break a slab's bonds, on the learned potential PET-MAD-S v1.6.0 (52 atoms): 50 s on 4 vCPUs (Intel Xeon).", "test of whether clusters break a slab's bonds, on the learned potential PET-OMat-S v1.0.0 (52 atoms): 72 s on 4 vCPUs (AMD EPYC).", "drawing of a cluster's random starts, 14 runs (49 to 54 atoms): 2 to 4 s each on 4 vCPUs (AMD EPYC, Intel Xeon).", "PBEsol scan of a sheet's lattice constant in the DFT code (3 atoms): 17 s on 8 vCPUs (AMD EPYC).", "PBEsol relaxation of a clean slab, 2 runs (48 atoms): 13 to 83 s each on 16 vCPUs (AMD EPYC).", "rev-vdW-DF2 scan of a sheet's lattice constant in the DFT code (3 atoms): 22 s on 8 vCPUs (AMD EPYC).", "rev-vdW-DF2 relaxation of a clean slab, 2 runs (48 atoms): 18 to 296 s each on 16 vCPUs (AMD EPYC, Intel Xeon).", "r²SCAN+rVV10 single point of a clean slab, with the search for lower states, in the DFT code (48 atoms): 233 s on 16 vCPUs (AMD EPYC).", "r²SCAN+rVV10 states of a free atom in the DFT code (1 atoms): 34 s on 8 vCPUs (AMD EPYC).", "r²SCAN+rVV10 relaxation of a bulk metal in the DFT code (2 atoms): 15 s on 8 vCPUs (AMD EPYC).", "r²SCAN+rVV10 single point of a clean slab, for its band edges, in the DFT code (48 atoms): 7 s on one H200.", "PBEsol single point of a clean slab, with the search for lower states, in the DFT code (48 atoms): 52 s on 16 vCPUs (AMD EPYC).", "PBEsol states of a free atom in the DFT code (1 atoms): 11 s on 8 vCPUs (AMD EPYC).", "PBEsol relaxation of a bulk metal in the DFT code (2 atoms): 9 s on 8 vCPUs (AMD EPYC).", "rev-vdW-DF2 single point of a clean slab, with the search for lower states, in the DFT code (48 atoms): 66 s on 16 vCPUs (AMD EPYC).", "rev-vdW-DF2 states of a free atom in the DFT code (1 atoms): 17 s on 8 vCPUs (AMD EPYC).", "rev-vdW-DF2 relaxation of a bulk metal in the DFT code (2 atoms): 11 s on 8 vCPUs (AMD EPYC).", "HSE06+D3(BJ) single point of a clean slab, with the search for lower states, in the DFT code (48 atoms): 43 s on one H200.", "HSE06+D3(BJ) states of a free atom in the DFT code (1 atoms): 40 s on 8 vCPUs (AMD EPYC 9755).", "HSE06+D3(BJ) single point of a clean slab, for its band edges, in the DFT code (48 atoms): 14 s on one H200."]}